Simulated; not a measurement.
{"formula": "Ra3InS4Cl", "space_group": "I4/mcm", "property": "Bader charges", "method": {"name": "r²SCAN+rVV10, with Bader's analysis of the density", "program": "our DFT code", "known_error": "In our tests on over 100 crystals, our DFT code's and VASP's mean charges of an element differed by 0.01 e in the median, and by about 0.3 e at most, in perchlorates, where our DFT code's match a calculation with all the electrons."}, "notes": ["Sites are numbered by element in the order of the structure's list, and are given only where an element's atoms differ by 0.05 e or more.", "A Bader charge is not an oxidation state: in a salt it's usually smaller, and in an alloy it also counts how the atoms share the space.", "Our own script averages the atoms' charges, and gives any maximum of the density on a bond between two like atoms of a non-metal or metalloid to those atoms.", "The values leave out spin–orbit coupling.", "The remaining notes are on the crystal's structure and ground state.", "Nearly all the compounds of Ra from which the hull is built are copies of like elements' compounds, so a missing competing phase is likelier than usual.", "The gap in r²SCAN+rVV10 is typically 20 to 30% too narrow, by our tests."], "values": {"mean_charges_e": {"Ra": 1.55, "In": 1.3, "S": -1.27, "Cl": -0.85}, "charges_of_unlike_sites_e": {"Ra1": 1.6, "Ra2": 1.52}, "mean_basin_volumes_Å3": {"Ra": 29.9, "In": 17.9, "S": 32.7, "Cl": 29.4}}, "structure": {"cell": {"a": 8.571, "c": 14.588}, "sites": [["Ra", "4a", 0, 0, 0.25], ["Ra", "8h", 0.1544, 0.6544, 0], ["In", "4b", 0, 0.5, 0.25], ["S", "16l", 0.1568, 0.6568, 0.3558], ["Cl", "4c", 0, 0, 0]], "relaxed_in": "r²SCAN+rVV10", "starting_structure": "a guess, made by putting other elements into another crystal's structure, with its cell estimated from like compounds, by learned potentials and a fit to DFT's volumes"}, "ground_state": {"method": "r²SCAN+rVV10", "program": "our DFT code", "energy_above_hull_meV_per_atom": 0, "magnetic_order": "none"}, "run_times": {"this_property": ["Our DFT code, r²SCAN+rVV10 single point with Bader charges (18 atoms, 75 k-points): 63 s on 4 vCPUs (Intel Xeon)."]}}